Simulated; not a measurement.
{"title": "A surface atom takes a neighbour's end group (the surface: Si(111), with one H on each top Si atom; the site: 1; the atom's end groups: H₃; the atom's bonds to the solid: 1; the earlier steps: 2 × H₂; the group that moves: H)", "sort": "a surface atom takes a neighbour's end group", "series": [{"series": "A surface atom takes a neighbour's end group (the atom's end groups: H₃; the atom's bonds to the solid: 1; the earlier steps: 2 × H₂; the group that moves: H)", "what_changes": "the surface and its site", "here": "Si(111), with one H on each top Si atom; site 1; (*Si)SiH₃"}], "method": "The structures were to be converged with r²SCAN+rVV10 on a slab, in VASP 6.6.1, after any search for them with a learned potential.", "no_result": "An earlier step's product didn't relax, or didn't hold together, in DFT. ", "run_times": ["search for the lowest product with the learned potential PET-MAD and D3(BJ) (74 atoms): 278 s on 16 vCPUs (AMD EPYC).", "r²SCAN+rVV10 relaxation in VASP, with the learned potential PET-MAD choosing the steps, 2 runs (72 to 74 atoms): 466 to 673 s each on 16 vCPUs (AMD EPYC, Intel Xeon).", "r²SCAN+rVV10 single point in VASP, after a rough start in RPBE, 2 runs (72 to 74 atoms): 269 to 382 s each on 32 vCPUs (AMD EPYC).", "r²SCAN+rVV10 relaxation of a molecule in VASP, with the learned potential PET-MAD choosing the steps (2 atoms): 75 s on 8 vCPUs (AMD EPYC).", "r²SCAN+rVV10 single point of a molecule in VASP, after a rough start in RPBE (2 atoms): 89 s on 8 vCPUs (AMD EPYC)."]}